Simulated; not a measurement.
{"formula": "CmIrO4", "space_group": "P2_1/c", "property": "magnetic ground state among collinear orders", "method": {"name": "r²SCAN", "program": "The DFT code, and the DFT code for spin–orbit coupling, in r²SCAN's locally collinear form", "known_error": "On compounds of Ce, Yb and the actinides in our tests, it told rightly whether a magnet has a net moment or is an antiferromagnet in 29 of 41, and gave moments to 30 of 43 that have no magnetic order."}, "notes": ["The moments are spins alone, and a site's is that within a sphere whose radius is about 0.4 of its atom's shortest bond. That holds only a third to three quarters of a 4d or 5d ion's spin.", "A label such as O1 counts that element's sites, in the structure's order.", "The values with spin–orbit coupling rest on a further run, with no atom moved and the spins started along c. All the others leave it out.", "The polarisation is averaged over about 0.1 eV.", "Nearly all the compounds of Cm from which the hull is built are copies of like elements' compounds, so a missing competing phase is likelier than usual.", "The fillings of the 5f orbitals in these states weren't compared, so some of the difference between them may not be a coupling of the spins.", "Without a U, r²SCAN can turn an insulating oxide or halide with moments into a metal.", "The magnetic orders were compared without spin–orbit coupling, which is strong on Ir, and can change which is lowest.", "r²SCAN can give a metal moments that are too large, or that the real one lacks, and can choose the wrong order."], "caution": "Some of these results are doubtful; see the notes after them.", "structure": {"cell": {"a": 7.559, "b": 5.438, "c": 7.502, "beta": 99.89}, "sites": [["Cm", "4e", 0.16, 0.2229, 0.3977], ["Ir", "4e", 0.3379, 0.729, 0.2014], ["O", "4e", 0.1128, 0.527, 0.1755], ["O", "4e", 0.1828, 0.0047, 0.1268], ["O", "4e", 0.333, 0.6338, 0.948], ["O", "4e", 0.4412, 0.0906, 0.7974]], "relaxed_in": "r²SCAN", "starting_structure": "a guess, made by putting other elements into another crystal's structure, with its cell estimated from like compounds, by learned potentials and a fit to DFT's volumes"}, "values": {"magnetic_order": "ferrimagnetic", "kind_of_order_is_decided_in_this_method": true, "net_moment_μB_per_formula_unit": 5.0, "magnetisation_T": 0.77, "site_moments_μB": {"Cm": 6.2, "Ir": -0.74, "O1": -0.08, "O2": -0.17, "O3": -0.18, "O4": -0.28}, "spin_polarisation_at_fermi_level_percent": 93, "whole_band_gap_of_the_insulating_spin_eV": 2.19, "with_spin_orbit": {"sizes_of_spin_moments_μB": {"Cm": 6.0, "Ir": 0.61, "O": {"from": 0.07, "to": 0.23}}, "net_spin_moment_μB_per_formula_unit": 5.12}, "without_it_on_the_same_k_points": {"sizes_of_spin_moments_μB": {"Cm": 6.21, "Ir": 0.75, "O": {"from": 0.08, "to": 0.28}}, "net_spin_moment_μB_per_formula_unit": 5.0}, "list_of_orders": [{"order": "the ground state's order (spins opposed in all of the Cm–Ir pairs at 3.46 Å, all at 3.72 Å, none of the Ir–Ir pairs at 3.73 Å and all of the Cm–Ir pairs at 3.87 Å)", "energy_meV_per_magnetic_atom": -57}, {"order": "spins opposed in all of the Cm–Ir pairs at 3.46 Å, none at 3.72 Å, none of the Ir–Ir pairs at 3.73 Å and all of the Cm–Ir pairs at 3.87 Å", "energy_meV_per_magnetic_atom": -53}, {"order": "spins opposed in 3/4 of the Cm–Ir pairs at 3.46 Å, 3/4 at 3.72 Å, none of the Ir–Ir pairs at 3.73 Å and 3/4 of the Cm–Ir pairs at 3.87 Å", "energy_meV_per_magnetic_atom": -40}, {"order": "spins opposed in half of the Cm–Ir pairs at 3.46 Å, all at 3.72 Å, all of the Ir–Ir pairs at 3.73 Å and none of the Cm–Ir pairs at 3.87 Å", "energy_meV_per_magnetic_atom": -39}, {"order": "parallel spins (0.4 μB on Ir)", "energy_meV_per_magnetic_atom": 0}]}, "ground_state": {"method": "r²SCAN", "program": "The DFT code, and the DFT code for spin–orbit coupling, in r²SCAN's locally collinear form", "energy_above_hull_meV_per_atom": 15}, "notes_on_the_results": {"notes": ["By their coarse meshes of k-points, the list's energies can be several meV off.", "Spins are opposed in all of the Cm–Ir pairs at 3.45 Å and in all at 3.46 Å. The pairs that O bridges at over 140° are Ir–O–Ir at 3.76 Å (143°), all parallel.", "This is the lowest state found from 51 collinear starts. The list's distances and energies, per Cm or Ir atom, are from rougher runs with fewer k-points, on the structure relaxed from parallel spins. With the two compared states relaxed and with the full k-points, this state lies 64 meV per Cm or Ir atom below parallel spins. The list leaves out further states, from −39 up.", "It is a half-metal, with its gap in the minority spin. The polarisation's average reaches an edge of that gap, so the polarisation isn't a half-metal's 100% in the other spin, and the crystal may only be near one.", "Spin–orbit coupling takes the ground state's density of states at the Fermi level from 0.29 to 0.37 per eV per atom.", "With spin–orbit coupling, Ir's spin density can point many ways within each atom, and r²SCAN has no unique form for that. The run with it takes the locally collinear form, which follows the spin's direction at each point. The gap and Ir's spin can depend strongly on that choice, and on the code. The projected form, which is the DFT code's default and takes only the spin along one axis, tends to give narrower gaps, and the multicollinear form wider ones. None is known to be the most accurate.", "The integral of the spin density's size, whatever its direction, is 8.15 μB per formula unit with the coupling and 8.66 without it."]}}